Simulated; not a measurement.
{"series": "Adsorption of OH on rutile SnO₂(110)", "what_changes": "how the surface is ended", "about": "These values are gathered from the members' own records, and the series may have further members that aren't given here. A pair of members is compared in the methods that have both. The methods disagree on it if two put it in opposite orders, each by more than any stated margin, and it's otherwise too close to tell if one is within that margin. Signs are counted likewise. A percentage is null where the mean size is within the margin. Agreement between methods doesn't show that they're right.", "quantities": [{"quantity": "adsorption energy, in eV", "methods_and_checks": ["Plane-wave PAW DFT, with one adsorbate in a periodic slab's cell. A learned potential proposed the poses, r²SCAN+rVV10 relaxed the best, and the other functionals took its lowest structure, which they relaxed again on metals and left as it was elsewhere, so another form may be lower in them. Each value is for the lowest structure found in which the adsorbate stays whole, counted from the clean slab and the free adsorbate, and is negative for binding. A member that reacted in every start, or in effect in its lowest structure, is missing. Reactions weren't searched for and no barrier was calculated, so a member with no remark on a lower product may be only metastable too. Members can also differ in their cell, as each one's coverage shows, and unlike surfaces in their slab's thickness and in how fully they're ended."], "members": [{"member": "bare rutile SnO₂(110)", "note": "0.8 per nm²; O bonded to the surface's Sn at 2.07 Å; its class is unchecked against measurements", "r²SCAN+rVV10": -1.72, "rev-vdW-DF2": -1.76, "RPBE-D3": -1.52, "HSE06-D3": -1.42, "ωB97M-V": -1.42}, {"member": "fluorinated rutile SnO₂(110), with 4.7 terminal F and 4.7 bridging F per nm²", "note": "0.8 per nm²; O bonded to the surface's Sn at 2.32 Å, hydrogen-bonded; its class is unchecked against measurements", "r²SCAN+rVV10": -0.63, "rev-vdW-DF2": -0.52, "RPBE-D3": -0.27, "HSE06-D3": -0.42, "ωB97M-V": -0.49}, {"member": "hydroxylated rutile SnO₂(110), with 4.7 terminal OH and 4.7 bridging OH per nm²", "note": "0.8 per nm²; O partly bonded to the surface's O at 2.17 Å, hydrogen-bonded; the search also met a lower product of a reaction, at -0.62 eV in r²SCAN+rVV10; its class is unchecked against measurements", "r²SCAN+rVV10": -0.53, "rev-vdW-DF2": -0.67, "RPBE-D3": -0.52, "HSE06-D3": -0.35, "ωB97M-V": -0.23}], "agreement": {"margin": 0.05, "all methods": {"on_each_member's_sign": {"agree": 3, "disagree": 0}, "on_each_pair's_order": {"agree": 2, "disagree": 1}}, "rev-vdW-DF2 against r²SCAN+rVV10": {"on_each_member's_sign": {"agree": 3, "disagree": 0}, "on_each_pair's_order": {"agree": 2, "disagree": 1}, "mean_difference": -0.0233, "mean_absolute_difference_as_percent_of_the_mean_size": 10.1, "mean_absolute_difference_in_changes_between_members_as_percent_of_their_mean_size": 21.0}, "RPBE-D3 against r²SCAN+rVV10": {"on_each_member's_sign": {"agree": 3, "disagree": 0}, "on_each_pair's_order": {"agree": 2, "disagree": 1}, "mean_difference": 0.19, "mean_absolute_difference_as_percent_of_the_mean_size": 19.8, "mean_absolute_difference_in_changes_between_members_as_percent_of_their_mean_size": 29.4}, "HSE06-D3 against r²SCAN+rVV10": {"on_each_member's_sign": {"agree": 3, "disagree": 0}, "on_each_pair's_order": {"agree": 3, "disagree": 0}, "mean_difference": 0.23, "mean_absolute_difference_as_percent_of_the_mean_size": 24.0, "mean_absolute_difference_in_changes_between_members_as_percent_of_their_mean_size": 10.1}, "ωB97M-V against r²SCAN+rVV10": {"on_each_member's_sign": {"agree": 3, "disagree": 0}, "on_each_pair's_order": {"agree": 3, "disagree": 0}, "mean_difference": 0.247, "mean_absolute_difference_as_percent_of_the_mean_size": 25.7, "mean_absolute_difference_in_changes_between_members_as_percent_of_their_mean_size": 13.4}}}]}